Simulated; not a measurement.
{"subject": "Diffusion of the Al vacancy along the Σ7 (321)[-111] symmetric tilt boundary of RuAl (CsCl type)", "series": ["Vacancies, alone or with a guest, diffusing along the Σ7 (321)[-111] symmetric tilt boundary of RuAl (CsCl type), in which the moving element changes", "Diffusion of the Al vacancy along grain boundaries of RuAl (CsCl type), in which the boundary changes"], "method": "Plane-wave PAW r²SCAN, at a cutoff of 450 eV, with no spin–orbit coupling, zero-point energy, tunnelling or entropy. The periodic cell has 180 sites and one defect, 9.4 Å from its images. Its size is fixed, as are the atoms at its second boundary, 12.2 Å away. The perfect crystal's cell has 128 sites, and meshes that are about as dense. A learned potential proposed the defect's forms and the hops between them, some of several atoms at once, within about 4.5 Å of the boundary. An optimiser of ours then relaxed on r²SCAN's forces the forms that might be lowest, and the forms and saddles of the lowest routes, aiming at 0.03 eV/Å, on 4 k-points and with a Gaussian smearing of 0.25 eV. Those runs had no spin. Hops in which atoms pass from site to site in a ring round the cell, or that take an antisite about half its width from the rest of the defect, were left out. Each relaxed hop was traced from end to end, in steps that move no atom by more than about 1 Å, so a short one may have no points but its ends and its top. No frequencies were calculated. Each energy is a single point on 23 k-points, with a search for lower electronic states, extrapolated from a smearing of 0.15 eV. There the program solves a few k-points and interpolates to the rest, and the search's trials take a coarser mesh. The other methods are such single points on r²SCAN's deciding structures, on 23 k-points, scaled to their own volume of RuAl: PBEsol (360 eV, lengths × 0.9975) and RPBE (360 eV, lengths × 1.0131). Lengths, charges and moments are r²SCAN's. A route is a chain of hops that carries the defect on without end, at least partly along the named direction, and its migration barrier is its highest point over that defect's lowest form. Either element could hop into the vacancy, making antisites near it (up to three in the search's starts), so the defect is any such group that lacks one Al atom, and it travels whole. Routes that need a second vacancy are left out. The clean boundary has the crystal's composition, and a strongly bound defect may mean that a real one doesn't. Each migration barrier counts from the lowest state in its own cell, so where the boundary binds the mover it can have a higher one than the crystal and still carry more.", "known_errors": "In random cases without a gap, a second search, twice as hard and on another potential, changed the easiest direction's value by 0.03 eV on average (2% of the mean value), and by over 0.1 eV in 4 of 32, and the other direction's by 0.02 eV on average (1% of the mean value), and by over 0.1 eV in 3 of 32. In tests, mostly of metals' grain boundaries, a new search in a cell of about twice the area changed the easiest direction's value by 0.15 eV on average (8% of the mean value), and by over 0.1 eV in 7 of 12, and the other direction's by 0.13 eV on average (6% of the mean value), and by over 0.1 eV in 3 of 11. One ordered boundary or interface at 0 K isn't a real one, which is more disordered and has many routes. ", "lab_check": "Too few measurements could be compared to pass or fail our migration barriers in conducting compounds. The mean error of r²SCAN was 1.56 eV for 3 loosely measured activation energies of guests in films of TiN (205% of their size, with all of ours too high). Such measurements disagree widely, and a film may have open gaps between its grains.", "clean_boundary": {"method": "r²SCAN", "crystal": "CsCl type", "sigma": 7, "disorientation_deg": 38.21, "energy_J_m2": 1.542, "excess_volume_A": 0.24, "work_of_separation_J_m2": 3.82, "roomiest_hole_radius_A": 1.94, "roomiest_hole_radius_in_the_bulk_A": 1.67, "repeat_in_coincidence_cells": 1, "found_by": "A search of 764 trials on interatomic potentials, ranked by the learned PET-MAD, varied the grains' slide, the boundary's number of atoms and its repeat, at the crystal's composition. r²SCAN relaxed the lowest candidates, and this is the lowest of those that ended soundly, or the simplest that ties with it."}, "doubts": ["Some of these results are doubtful; see the notes after them."], "in_the_perfect_crystal": [{"defect": "the Al vacancy", "searched": {"PET-MAD": {"starts": 131, "forms": 96, "paths": 316}, "r²SCAN": {"forms": 9, "paths": 2, "further_tops_looked_at": 2}}, "forms": [{"form": "A", "antisites": ["Ru on Al, 4.9 Å from the empty site"], "element_of_the_empty_site": "Ru", "emptiest_Ru_site_before_it_was_emptied": {"neighbours_A": {"Al": [2.58, 2.58, 2.58, 2.58, 2.58, 2.58, 2.58, 2.58], "Ru": [2.98, 2.98, 2.98, 2.98, 2.98, 2.98]}, "next_atom_beyond_those_A": 4.22, "Voronoi_volume_A3": 13.3}, "nearest_atom_to_that_site_now_A": 2.59, "over_the_lowest_form_eV": {"r²SCAN": 0.0}}, {"form": "B", "antisites": ["Ru on Al, 2.6 Å from the empty site"], "element_of_the_empty_site": "Ru", "emptiest_Ru_site_before_it_was_emptied": {"neighbours_A": {"Al": [2.58, 2.58, 2.58, 2.58, 2.58, 2.58, 2.58, 2.58], "Ru": [2.98, 2.98, 2.98, 2.98, 2.98, 2.98]}, "next_atom_beyond_those_A": 4.22, "Voronoi_volume_A3": 13.3}, "nearest_atom_to_that_site_now_A": 2.34, "over_the_lowest_form_eV": {"r²SCAN": 0.01}}, {"form": "C", "emptiest_Al_site_before_it_was_emptied": {"neighbours_A": {"Ru": [2.58, 2.58, 2.58, 2.58, 2.58, 2.58, 2.58, 2.58], "Al": [2.98, 2.98, 2.98, 2.98, 2.98, 2.98]}, "next_atom_beyond_those_A": 4.22, "Voronoi_volume_A3": 13.3}, "nearest_atom_to_that_site_now_A": 2.48, "over_the_lowest_form_eV": {"r²SCAN": 0.76}}, {"form": "D", "antisites": ["Al on Ru, 3.0 Å from the empty site", "Ru on Al, 2.6 Å from the empty site", "Ru on Al, 2.6 Å from the empty site"], "element_of_the_empty_site": "Ru", "emptiest_Ru_site_before_it_was_emptied": {"neighbours_A": {"Al": [2.58, 2.58, 2.58, 2.58, 2.58, 2.58, 2.58, 2.58], "Ru": [2.98, 2.98, 2.98, 2.98, 2.98, 2.98]}, "next_atom_beyond_those_A": 4.22, "Voronoi_volume_A3": 13.3}, "nearest_atom_to_that_site_now_A": 2.39, "over_the_lowest_form_eV": {"r²SCAN": 1.12}}, {"form": "E", "antisites": ["Al on Ru, 4.2 Å from the empty site", "Ru on Al, 2.6 Å from the empty site", "Ru on Al, 2.6 Å from the empty site"], "element_of_the_empty_site": "Ru", "emptiest_Ru_site_before_it_was_emptied": {"neighbours_A": {"Al": [2.58, 2.58, 2.58, 2.58, 2.58, 2.58, 2.58, 2.58], "Ru": [2.98, 2.98, 2.98, 2.98, 2.98, 2.98]}, "next_atom_beyond_those_A": 4.22, "Voronoi_volume_A3": 13.3}, "nearest_atom_to_that_site_now_A": 2.31, "over_the_lowest_form_eV": {"r²SCAN": 1.13}}, {"form": "F", "antisites": ["Al on Ru, 4.2 Å from the empty site", "Ru on Al, 2.6 Å from the empty site", "Ru on Al, 2.6 Å from the empty site"], "element_of_the_empty_site": "Ru", "emptiest_Ru_site_before_it_was_emptied": {"neighbours_A": {"Al": [2.58, 2.58, 2.58, 2.58, 2.58, 2.58, 2.58, 2.58], "Ru": [2.98, 2.98, 2.98, 2.98, 2.98, 2.98]}, "next_atom_beyond_those_A": 4.22, "Voronoi_volume_A3": 13.3}, "nearest_atom_to_that_site_now_A": 2.3, "over_the_lowest_form_eV": {"r²SCAN": 1.36}}, {"form": "G", "antisites": ["Al on Ru, 3.0 Å from the empty site", "Ru on Al, 2.6 Å from the empty site", "Ru on Al, 4.9 Å from the empty site"], "element_of_the_empty_site": "Ru", "emptiest_Ru_site_before_it_was_emptied": {"neighbours_A": {"Al": [2.58, 2.58, 2.58, 2.58, 2.58, 2.58, 2.58, 2.58], "Ru": [2.98, 2.98, 2.98, 2.98, 2.98, 2.98]}, "next_atom_beyond_those_A": 4.22, "Voronoi_volume_A3": 13.3}, "nearest_atom_to_that_site_now_A": 2.54, "over_the_lowest_form_eV": {"r²SCAN": 1.44}}, {"form": "H", "antisites": ["Al on Ru, 3.0 Å from the empty site", "Ru on Al, 2.6 Å from the empty site", "Ru on Al, 2.6 Å from the empty site"], "element_of_the_empty_site": "Ru", "emptiest_Ru_site_before_it_was_emptied": {"neighbours_A": {"Al": [2.58, 2.58, 2.58, 2.58, 2.58, 2.58, 2.58, 2.58], "Ru": [2.98, 2.98, 2.98, 2.98, 2.98, 2.98]}, "next_atom_beyond_those_A": 4.22, "Voronoi_volume_A3": 13.3}, "nearest_atom_to_that_site_now_A": 2.35, "over_the_lowest_form_eV": {"r²SCAN": 1.72}}], "main_hops": [{"hop": 1, "between_forms": ["C", "B"], "atoms_that_move_A": [["Ru", 2.24]], "Ru_at_the_top": {"neighbours_A": {"Ru": [2.47, 2.48, 2.48], "Al": [2.61, 2.61, 2.61]}, "next_atom_beyond_those_A": 3.16, "Voronoi_volume_A3": 16.4, "Bader_charge_e": -0.6, "moment_muB": 0.2}, "top_over_its_two_ends_eV": {"r²SCAN": [0.73, 1.49]}, "top_over_the_lowest_form_eV": {"r²SCAN": 1.5}}, {"hop": 2, "between_forms": ["H", "B"], "atoms_that_move_A": [["Al", 2.66], ["Ru", 2.37]], "Al_at_the_top": {"neighbours_A": {"Ru": [2.53, 2.59, 2.7, 2.7, 2.83, 3.02, 3.03], "Al": [2.65, 2.69, 2.69, 2.73, 2.75, 2.76]}, "next_atom_beyond_those_A": 4.09, "Voronoi_volume_A3": 13.9, "Bader_charge_e": 1.49, "moment_muB": -0.0}, "top_over_its_two_ends_eV": {"r²SCAN": [0.89, 2.6]}, "top_over_the_lowest_form_eV": {"r²SCAN": 2.61}}], "lowest_route_in_any_direction": {"hops_in_a_repeat": 4, "repeat_A": 4.21, "highest_hop": 2, "migration_barrier_eV": {"r²SCAN": 2.61, "PBEsol": 2.68, "RPBE": 2.48}}}], "at_the_boundary": [{"defect": "the Al vacancy", "searched": {"PET-MAD": {"starts": 794, "forms": 267, "paths": 624}, "r²SCAN": {"forms": 22, "paths": 16, "further_tops_looked_at": 8}}, "forms": [{"form": "A", "antisites": ["Ru on Al, 2.6 Å from the empty site"], "element_of_the_empty_site": "Ru", "emptiest_Ru_site_before_it_was_emptied": {"height_A": 0.02, "neighbours_A": {"Al": [2.48, 2.53, 2.55, 2.55, 2.55, 2.58, 2.62], "Ru": [2.59, 2.78, 2.9, 2.95, 2.97]}, "next_atom_beyond_those_A": 3.74, "Voronoi_volume_A3": 13.1}, "nearest_atom_to_that_site_now_A": 2.29, "over_the_lowest_form_eV": {"r²SCAN": 0.0}}, {"form": "B", "antisites": ["Ru on Al, 2.6 Å from the empty site"], "element_of_the_empty_site": "Ru", "emptiest_Ru_site_before_it_was_emptied": {"height_A": 0.02, "neighbours_A": {"Al": [2.48, 2.53, 2.55, 2.55, 2.55, 2.58, 2.62], "Ru": [2.59, 2.78, 2.9, 2.95, 2.97]}, "next_atom_beyond_those_A": 3.74, "Voronoi_volume_A3": 13.1}, "nearest_atom_to_that_site_now_A": 2.27, "over_the_lowest_form_eV": {"r²SCAN": 0.11}}, {"form": "C", "antisites": ["Ru on Al, 2.5 Å from the empty site"], "element_of_the_empty_site": "Ru", "emptiest_Ru_site_before_it_was_emptied": {"height_A": 0.02, "neighbours_A": {"Al": [2.48, 2.53, 2.55, 2.55, 2.55, 2.58, 2.62], "Ru": [2.59, 2.78, 2.9, 2.95, 2.97]}, "next_atom_beyond_those_A": 3.74, "Voronoi_volume_A3": 13.1}, "nearest_atom_to_that_site_now_A": 2.26, "over_the_lowest_form_eV": {"r²SCAN": 0.16}}, {"form": "D", "antisites": ["Ru on Al, 4.8 Å from the empty site"], "element_of_the_empty_site": "Ru", "emptiest_Ru_site_before_it_was_emptied": {"height_A": 0.02, "neighbours_A": {"Al": [2.48, 2.53, 2.55, 2.55, 2.55, 2.58, 2.62], "Ru": [2.59, 2.78, 2.9, 2.95, 2.97]}, "next_atom_beyond_those_A": 3.74, "Voronoi_volume_A3": 13.1}, "nearest_atom_to_that_site_now_A": 2.28, "over_the_lowest_form_eV": {"r²SCAN": 0.27}}, {"form": "E", "antisites": ["Ru on Al, 2.6 Å from the empty site"], "element_of_the_empty_site": "Ru", "emptiest_Ru_site_before_it_was_emptied": {"height_A": 0.02, "neighbours_A": {"Al": [2.48, 2.53, 2.55, 2.55, 2.55, 2.58, 2.62], "Ru": [2.59, 2.78, 2.9, 2.95, 2.97]}, "next_atom_beyond_those_A": 3.74, "Voronoi_volume_A3": 13.1}, "nearest_atom_to_that_site_now_A": 2.29, "over_the_lowest_form_eV": {"r²SCAN": 0.38}}, {"form": "F", "antisites": ["Ru on Al, 4.9 Å from the empty site"], "element_of_the_empty_site": "Ru", "emptiest_Ru_site_before_it_was_emptied": {"height_A": 0.02, "neighbours_A": {"Al": [2.48, 2.53, 2.55, 2.55, 2.55, 2.58, 2.62], "Ru": [2.59, 2.78, 2.9, 2.95, 2.97]}, "next_atom_beyond_those_A": 3.74, "Voronoi_volume_A3": 13.1}, "nearest_atom_to_that_site_now_A": 2.3, "over_the_lowest_form_eV": {"r²SCAN": 0.38}}, {"form": "G", "emptiest_Al_site_before_it_was_emptied": {"height_A": 0.07, "neighbours_A": {"Ru": [2.43, 2.44, 2.46, 2.5, 2.53, 2.55, 2.62], "Al": [2.7, 2.78, 2.9, 3.04, 3.07]}, "next_atom_beyond_those_A": 3.87, "Voronoi_volume_A3": 12.8}, "nearest_atom_to_that_site_now_A": 2.15, "over_the_lowest_form_eV": {"r²SCAN": 0.5}}, {"form": "H", "antisites": ["Ru on Al, 2.4 Å from the empty site"], "element_of_the_empty_site": "Ru", "emptiest_Ru_site_before_it_was_emptied": {"height_A": 2.07, "neighbours_A": {"Al": [2.44, 2.55, 2.58, 2.62, 2.62, 2.62, 2.62, 3.24], "Ru": [2.59, 2.78, 2.89, 3.03, 3.15]}, "next_atom_beyond_those_A": 3.6, "Voronoi_volume_A3": 13.6}, "nearest_atom_to_that_site_now_A": 2.12, "over_the_lowest_form_eV": {"r²SCAN": 0.53}}, {"form": "I", "antisites": ["Ru on Al, 2.6 Å from the empty site"], "element_of_the_empty_site": "Ru", "emptiest_Ru_site_before_it_was_emptied": {"height_A": 2.07, "neighbours_A": {"Al": [2.44, 2.55, 2.58, 2.62, 2.62, 2.62, 2.62, 3.24], "Ru": [2.59, 2.78, 2.89, 3.03, 3.15]}, "next_atom_beyond_those_A": 3.6, "Voronoi_volume_A3": 13.6}, "nearest_atom_to_that_site_now_A": 2.21, "over_the_lowest_form_eV": {"r²SCAN": 0.58}}, {"form": "J", "antisites": ["Ru on Al, 2.6 Å from the empty site"], "element_of_the_empty_site": "Ru", "emptiest_Ru_site_before_it_was_emptied": {"height_A": 2.07, "neighbours_A": {"Al": [2.44, 2.55, 2.58, 2.62, 2.62, 2.62, 2.62, 3.24], "Ru": [2.59, 2.78, 2.89, 3.03, 3.15]}, "next_atom_beyond_those_A": 3.6, "Voronoi_volume_A3": 13.6}, "nearest_atom_to_that_site_now_A": 2.07, "over_the_lowest_form_eV": {"r²SCAN": 0.77}}, {"form": "K", "emptiest_Al_site_before_it_was_emptied": {"height_A": 1.48, "neighbours_A": {"Ru": [2.47, 2.55, 2.55, 2.56, 2.61, 2.62, 2.71], "Al": [2.78, 2.87, 2.9, 2.91, 2.96, 3.14]}, "next_atom_beyond_those_A": 3.68, "Voronoi_volume_A3": 13.6}, "nearest_atom_to_that_site_now_A": 2.24, "over_the_lowest_form_eV": {"r²SCAN": 1.17}}, {"form": "L", "antisites": ["Al on Ru, 2.6 Å from the empty site", "Ru on Al, 4.2 Å from the empty site"], "element_of_the_empty_site": "Al", "emptiest_Al_site_before_it_was_emptied": {"height_A": 0.07, "neighbours_A": {"Ru": [2.43, 2.44, 2.46, 2.5, 2.53, 2.55, 2.62], "Al": [2.7, 2.78, 2.9, 3.04, 3.07]}, "next_atom_beyond_those_A": 3.87, "Voronoi_volume_A3": 12.8}, "nearest_atom_to_that_site_now_A": 2.27, "over_the_lowest_form_eV": {"r²SCAN": 1.18}}, {"form": "M", "emptiest_Al_site_before_it_was_emptied": {"height_A": 0.31, "neighbours_A": {"Ru": [2.55, 2.58, 2.59, 2.59, 2.65, 2.75, 2.8, 3.14], "Al": [2.96, 3.04, 3.09]}, "next_atom_beyond_those_A": 3.22, "Voronoi_volume_A3": 15.3}, "nearest_atom_to_that_site_now_A": 2.25, "over_the_lowest_form_eV": {"r²SCAN": 1.41}}, {"form": "N", "antisites": ["Al on Ru, 2.6 Å from the empty site", "Ru on Al, 4.2 Å from the empty site"], "element_of_the_empty_site": "Al", "emptiest_Al_site_before_it_was_emptied": {"height_A": 2.18, "neighbours_A": {"Ru": [2.44, 2.48, 2.55, 2.56, 2.57, 2.62, 2.64, 3.2], "Al": [2.7, 2.78, 2.83, 2.97, 3.18]}, "next_atom_beyond_those_A": 3.79, "Voronoi_volume_A3": 13.4}, "nearest_atom_to_that_site_now_A": 2.12, "over_the_lowest_form_eV": {"r²SCAN": 1.96}}, {"form": "O", "antisites": ["Al on Ru, 3.1 Å from the empty site", "Ru on Al, 2.6 Å from the empty site", "Ru on Al, 2.6 Å from the empty site"], "element_of_the_empty_site": "Ru", "emptiest_Ru_site_before_it_was_emptied": {"height_A": 1.2, "neighbours_A": {"Al": [2.5, 2.55, 2.56, 2.61, 2.64, 2.64, 2.65], "Ru": [2.62, 2.9, 2.97, 2.99, 3.01, 3.15]}, "next_atom_beyond_those_A": 3.68, "Voronoi_volume_A3": 13.8}, "nearest_atom_to_that_site_now_A": 2.17, "over_the_lowest_form_eV": {"r²SCAN": 2.22}}, {"form": "P", "antisites": ["Al on Ru, 2.6 Å from the empty site", "Ru on Al, 4.2 Å from the empty site"], "element_of_the_empty_site": "Al", "emptiest_Al_site_before_it_was_emptied": {"height_A": 1.29, "neighbours_A": {"Ru": [2.47, 2.54, 2.56, 2.58, 2.61, 2.62, 2.62], "Al": [2.78, 2.83, 2.95, 3.07, 3.09, 3.18]}, "next_atom_beyond_those_A": 3.65, "Voronoi_volume_A3": 13.7}, "nearest_atom_to_that_site_now_A": 2.24, "over_the_lowest_form_eV": {"r²SCAN": 2.25}}], "main_hops": [{"hop": 1, "between_forms": ["M", "C"], "atoms_that_move_A": [["Ru", 2.13]], "Ru_at_the_top": {"height_A": 0.08, "neighbours_A": {"Ru": [2.46, 2.48, 2.63, 2.64], "Al": [2.58, 2.61, 2.63]}, "next_atom_beyond_those_A": 2.97, "Voronoi_volume_A3": 15.4, "Bader_charge_e": -0.77, "moment_muB": 0.12}, "top_over_its_two_ends_eV": {"r²SCAN": [0.82, 2.07]}, "top_over_the_lowest_form_eV": {"r²SCAN": 2.23}}, {"hop": 2, "between_forms": ["N", "O"], "atoms_that_move_A": [["Ru", 2.34]], "Ru_at_the_top": {"height_A": 1.76, "neighbours_A": {"Ru": [2.42, 2.51, 2.52, 2.82], "Al": [2.49, 2.53, 2.57, 2.69]}, "next_atom_beyond_those_A": 3.09, "Voronoi_volume_A3": 15.0, "Bader_charge_e": -1.12}, "top_over_its_two_ends_eV": {"r²SCAN": [0.58, 0.31]}, "top_over_the_lowest_form_eV": {"r²SCAN": 2.54}}, {"hop": 3, "between_forms": ["P", "J"], "atoms_that_move_A": [["Al", 2.58]], "Al_at_the_top": {"height_A": 1.98, "neighbours_A": {"Ru": [2.42, 2.42, 2.68, 2.76], "Al": [2.48, 2.52, 2.6, 2.83]}, "next_atom_beyond_those_A": 3.23, "Voronoi_volume_A3": 15.6, "Bader_charge_e": 1.72, "moment_muB": -0.0}, "top_over_its_two_ends_eV": {"r²SCAN": [0.29, 1.77]}, "top_over_the_lowest_form_eV": {"r²SCAN": 2.54}}, {"hop": 4, "between_forms": ["N", "I"], "atoms_that_move_A": [["Al", 2.64]], "Al_at_the_top": {"height_A": 2.14, "neighbours_A": {"Al": [2.41, 2.53, 2.58, 2.93], "Ru": [2.43, 2.72, 2.77]}, "next_atom_beyond_those_A": 3.1, "Voronoi_volume_A3": 16.3, "moment_muB": 0.0}, "top_over_its_two_ends_eV": {"r²SCAN": [0.59, 1.97]}, "top_over_the_lowest_form_eV": {"r²SCAN": 2.55}}, {"hop": 5, "between_forms": ["O", "P"], "atoms_that_move_A": [["Ru", 2.12]], "Ru_at_the_top": {"height_A": 1.23, "neighbours_A": {"Ru": [2.46, 2.72, 2.87], "Al": [2.55, 2.57, 2.67, 2.73, 2.88, 3.05]}, "next_atom_beyond_those_A": 3.2, "Voronoi_volume_A3": 16.4, "moment_muB": 0.46}, "top_over_its_two_ends_eV": {"r²SCAN": [0.41, 0.38]}, "top_over_the_lowest_form_eV": {"r²SCAN": 2.63}}, {"hop": 6, "between_forms": ["G", "K"], "atoms_that_move_A": [["Al", 2.91]], "Al_at_the_top": {"height_A": 0.58, "neighbours_A": {"Ru": [2.32, 2.36, 2.39, 2.53, 2.73], "Al": [2.54]}, "next_atom_beyond_those_A": 3.17, "Voronoi_volume_A3": 15.7, "Bader_charge_e": 1.93, "moment_muB": 0.0}, "top_over_its_two_ends_eV": {"r²SCAN": [2.22, 1.55]}, "top_over_the_lowest_form_eV": {"r²SCAN": 2.71}}, {"hop": 7, "between_forms": ["B", "L"], "atoms_that_move_A": [["Ru", 2.54], ["Ru", 2.48], ["Al", 2.36]], "Ru_at_the_top": {"height_A": 0.11, "neighbours_A": {"Al": [2.39, 2.66, 2.7, 2.9, 2.99], "Ru": [2.49, 2.98, 2.99]}, "next_atom_beyond_those_A": 3.33, "Voronoi_volume_A3": 18.5, "Bader_charge_e": -0.91}, "top_over_its_two_ends_eV": {"r²SCAN": [2.73, 1.65]}, "top_over_the_lowest_form_eV": {"r²SCAN": 2.83}}, {"hop": 8, "between_forms": ["K", "M"], "atoms_that_move_A": [["Al", 3.19]], "Al_at_the_top": {"height_A": 0.79, "neighbours_A": {"Ru": [2.38, 2.39, 2.41, 2.75], "Al": [2.58]}, "next_atom_beyond_those_A": 3.12, "Voronoi_volume_A3": 17.8, "Bader_charge_e": 1.77}, "top_over_its_two_ends_eV": {"r²SCAN": [1.7, 1.46]}, "top_over_the_lowest_form_eV": {"r²SCAN": 2.87}}], "lowest_route_along_[-111]": {"hops_in_a_repeat": 10, "repeat_A": {"[-111]": 5.17, "[1-45]": 0.0}, "highest_hop": 5, "migration_barrier_eV": {"r²SCAN": 2.63, "PBEsol": 2.75, "RPBE": 2.48}}, "lowest_route_along_[1-45]": {"hops_in_a_repeat": 6, "repeat_A": {"[-111]": 3.44, "[1-45]": 6.44}, "highest_hop": 8, "migration_barrier_eV": {"r²SCAN": 2.87, "PBEsol": 2.97, "RPBE": 2.61}}}], "result": {"in the perfect crystal": {"migration_barrier_eV": {"r²SCAN": 2.61, "PBEsol": 2.68, "RPBE": 2.48}}, "along [-111]": {"migration_barrier_eV": {"r²SCAN": 2.63, "PBEsol": 2.75, "RPBE": 2.48}}, "along [1-45]": {"migration_barrier_eV": {"r²SCAN": 2.87, "PBEsol": 2.97, "RPBE": 2.61}}, "segregation_energy_eV_negative_if_bound": {"r²SCAN": -1.51, "PBEsol": -1.58, "RPBE": -1.41}, "easiest_top_over_the_lowest_state_in_the_perfect_crystal_eV": {"r²SCAN": 1.13, "PBEsol": 1.17, "RPBE": 1.06}, "easiest_direction_less_the_perfect_crystal_eV": {"r²SCAN": 0.02, "PBEsol": 0.07, "RPBE": 0.0}, "agreement": "In PBEsol the migration barrier is higher along the boundary. In r²SCAN and RPBE the difference is within 0.05 eV of zero. They span 0.07 eV, or 100% of the largest.", "with_the_segregation_energy_counted": {"about": "That difference plus the segregation energy is the change in the activation energy of the flux that this defect carries, while it's dilute and in equilibrium with the perfect crystal. A strongly bound one soon fills its sites, and then gains less. Another defect may carry more.", "easiest_direction_less_the_perfect_crystal_eV": {"r²SCAN": -1.49, "PBEsol": -1.51, "RPBE": -1.42}, "agreement": "The methods agree on the sign. In r²SCAN, PBEsol and RPBE that flux has a lower activation energy along the boundary. They span 0.09 eV, or 6% of the largest."}, "log10_rates": {"about": "The common logarithm of (kT/h) exp(−E/kT), per second, with that migration barrier as E. The prefactor is assumed, and entropies and correlation are left out, so it may be off by a few powers of ten. It's for a defect that is already there.", "at_100_C": {"easiest direction": {"r²SCAN": -22.6, "PBEsol": -24.3, "RPBE": -20.6, "spread": 3.7}, "perfect crystal": {"r²SCAN": -22.4, "PBEsol": -23.3, "RPBE": -20.6, "spread": 2.7}}, "at_400_C": {"easiest direction": {"r²SCAN": -6.5, "PBEsol": -7.4, "RPBE": -5.4, "spread": 2.0}, "perfect crystal": {"r²SCAN": -6.4, "PBEsol": -6.9, "RPBE": -5.4, "spread": 1.5}}}}, "structures": {"of": "the Al vacancy, at the boundary, relaxed in r²SCAN", "cell_A": [[8.6113, -6.4441, 0.0], [6.889, 6.4441, 0.0], [0.0, 0.0, 24.3946]], "boundary_at_z_A": 12.2, "symbols": "Ru Ru Ru Ru Ru Ru Ru Ru Ru Ru Ru Ru Al Al Al Al Al Al Al Al Al Al Al Al Ru Ru Ru Ru Ru Ru Ru Ru Ru Ru Ru Ru Ru Ru Ru Ru Ru Ru Ru Ru Ru Ru Ru Ru Ru Ru Ru Ru Ru Ru Ru Ru Ru Ru Ru Ru Ru Ru Ru Ru Ru Ru Ru Ru Ru Ru Ru Ru Ru Ru Ru Ru Ru Ru Ru Ru Ru Ru Ru Ru Ru Ru Ru Ru Ru Ru Ru Ru Ru Ru Ru Ru Ru Ru Ru Ru Ru Ru Al Al Al Al Al Al Al Al Al Al Al Al Al Al Al Al Al Al Al Al Al Al Al Al Al Al Al Al Al Al Al Al Al Al Al Al Al Al Al Al Al Al Al Al Al Al Al Al Al Al Al Al Al Al Al Al Al Al Al Al Al Al Al Al Al Al Al Al Al Al Al Al Al Al Al Al Al", "lowest_form_A": [[5.15, 5.4, 1.2], [5.05, 5.54, 22.98], [3.42, 3.36, 24.21], [1.65, 1.0, 24.38], [10.31, 5.4, 1.2], [10.21, 5.54, 22.98], [8.59, 3.36, 24.21], [6.82, 1.0, 24.38], [15.48, 5.4, 1.2], [15.38, 5.54, 22.98], [13.75, 3.36, 24.21], [11.98, 1.0, 24.38], [2.59, 5.36, 1.29], [2.49, 5.55, 22.92], [6.0, 3.39, 24.08], [4.2, 0.96, 24.32], [7.76, 5.36, 1.29], [7.66, 5.55, 22.92], [11.16, 3.39, 24.08], [9.37, 0.96, 24.32], [12.93, 5.36, 1.29], [12.82, 5.55, 22.92], [16.33, 3.39, 24.08], [14.54, 0.96, 24.32], [5.31, 1.32, 2.08], [1.64, 3.57, 2.71], [3.45, 5.91, 3.62], [3.5, 1.79, 4.47], [5.16, 4.07, 5.19], [1.74, 6.39, 6.01], [1.76, 2.24, 6.86], [3.44, 4.54, 7.59], [3.46, 0.39, 8.4], [5.27, 2.73, 9.3], [1.67, 4.96, 9.97], [1.78, 1.02, 10.82], [3.4, 3.08, 12.02], [5.0, 5.54, 12.13], [1.77, 1.07, 13.38], [1.61, 5.05, 14.29], [5.24, 2.85, 14.91], [3.44, 0.51, 15.81], [3.38, 4.66, 16.64], [1.71, 2.36, 17.37], [5.14, 0.07, 18.19], [5.11, 4.21, 19.04], [3.43, 1.93, 19.77], [3.4, 6.06, 20.59], [1.61, 3.75, 21.47], [5.19, 1.5, 22.17], [10.48, 1.32, 2.08], [6.81, 3.57, 2.72], [8.62, 5.9, 3.62], [8.67, 1.8, 4.47], [10.33, 4.07, 5.19], [6.9, 6.39, 6.03], [6.94, 2.24, 6.86], [8.62, 4.53, 7.58], [8.65, 0.37, 8.46], [10.45, 2.71, 9.33], [6.85, 4.96, 9.98], [6.95, 0.98, 10.82], [8.6, 3.09, 12.07], [10.3, 5.54, 12.13], [6.92, 1.05, 13.38], [6.8, 5.06, 14.27], [10.42, 2.82, 14.88], [8.62, 0.48, 15.76], [8.57, 4.65, 16.64], [6.89, 2.36, 17.36], [10.31, 0.07, 18.21], [10.28, 4.2, 19.03], [8.6, 1.93, 19.76], [8.57, 6.05, 20.59], [6.78, 3.75, 21.46], [10.36, 1.5, 22.18], [15.64, 1.32, 2.08], [11.98, 3.58, 2.72], [13.78, 5.91, 3.63], [13.84, 1.8, 4.47], [15.49, 4.07, 5.17], [12.08, 6.38, 6.03], [12.1, 2.25, 6.86], [13.8, 4.55, 7.62], [13.8, 0.43, 8.42], [15.63, 2.78, 9.37], [12.02, 4.96, 9.98], [12.1, 0.98, 10.82], [13.73, 3.09, 12.08], [2.45, 5.52, 12.15], [12.09, 1.05, 13.39], [11.98, 5.07, 14.26], [15.6, 2.9, 14.84], [13.77, 0.54, 15.8], [13.75, 4.66, 16.6], [12.06, 2.38, 17.38], [15.47, 0.08, 18.2], [15.44, 4.2, 19.07], [13.77, 1.93, 19.76], [13.74, 6.06, 20.58], [11.95, 3.75, 21.46], [15.52, 1.49, 22.17], [2.76, 1.31, 2.19], [4.23, 3.6, 2.77], [6.04, 5.91, 3.64], [0.93, 1.78, 4.49], [2.56, 4.07, 5.17], [4.32, 6.38, 6.02], [4.36, 2.25, 6.87], [6.03, 4.54, 7.57], [0.87, 0.4, 8.41], [2.72, 2.71, 9.22], [4.26, 4.99, 9.88], [4.36, 0.92, 10.7], [0.78, 3.25, 12.1], [4.34, 1.02, 13.5], [4.21, 5.1, 14.38], [2.68, 2.8, 15.0], [0.84, 0.52, 15.81], [5.98, 4.66, 16.67], [4.32, 2.38, 17.35], [2.56, 0.06, 18.2], [2.52, 4.2, 19.04], [0.86, 1.91, 19.76], [5.99, 6.07, 20.58], [4.18, 3.74, 21.44], [2.63, 1.48, 22.09], [7.92, 1.32, 2.19], [9.4, 3.6, 2.77], [11.21, 5.91, 3.65], [6.09, 1.78, 4.5], [7.72, 4.07, 5.18], [9.49, 6.38, 6.01], [9.53, 2.24, 6.89], [11.2, 4.53, 7.58], [6.05, 0.39, 8.42], [7.88, 2.73, 9.25], [9.4, 4.98, 9.91], [9.49, 0.91, 10.77], [6.02, 3.19, 12.03], [7.75, 5.54, 12.12], [9.47, 1.0, 13.46], [9.35, 5.09, 14.35], [7.85, 2.82, 14.97], [6.02, 0.51, 15.8], [11.15, 4.65, 16.66], [9.48, 2.36, 17.34], [7.73, 0.07, 18.19], [7.68, 4.21, 19.03], [6.02, 1.92, 19.75], [11.16, 6.07, 20.58], [9.35, 3.74, 21.44], [7.79, 1.48, 22.09], [13.09, 1.32, 2.19], [14.56, 3.6, 2.76], [16.38, 5.91, 3.64], [11.26, 1.78, 4.49], [12.9, 4.08, 5.19], [14.66, 6.38, 6.03], [14.7, 2.26, 6.88], [16.35, 4.53, 7.51], [11.21, 0.41, 8.38], [13.06, 2.75, 9.25], [14.58, 5.01, 10.05], [14.69, 0.92, 10.72], [11.17, 3.15, 12.04], [12.94, 5.52, 12.12], [14.68, 0.99, 13.5], [14.54, 5.12, 14.2], [13.02, 2.85, 14.98], [11.18, 0.54, 15.85], [16.29, 4.65, 16.74], [14.65, 2.39, 17.35], [12.89, 0.07, 18.2], [12.86, 4.21, 19.02], [11.19, 1.92, 19.76], [16.33, 6.08, 20.6], [14.51, 3.73, 21.46], [12.96, 1.48, 22.09]], "top_of_the_easiest_route_A": [[5.15, 5.4, 1.2], [5.05, 5.54, 22.98], [3.42, 3.36, 24.21], [1.65, 1.0, 24.38], [10.31, 5.4, 1.2], [10.21, 5.54, 22.98], [8.59, 3.36, 24.21], [6.82, 1.0, 24.38], [15.48, 5.4, 1.2], [15.38, 5.54, 22.98], [13.75, 3.36, 24.21], [11.98, 1.0, 24.38], [2.59, 5.36, 1.29], [2.49, 5.55, 22.92], [6.0, 3.39, 24.08], [4.2, 0.96, 24.32], [7.76, 5.36, 1.29], [7.66, 5.55, 22.92], [11.16, 3.39, 24.08], [9.37, 0.96, 24.32], [12.93, 5.36, 1.29], [12.82, 5.55, 22.92], [16.33, 3.39, 24.08], [14.54, 0.96, 24.32], [5.32, 1.3, 2.08], [1.67, 3.55, 2.7], [3.47, 5.88, 3.62], [3.53, 1.76, 4.47], [5.2, 4.04, 5.19], [1.78, 6.35, 6.02], [1.81, 2.21, 6.85], [3.49, 4.49, 7.57], [3.53, 0.35, 8.46], [5.29, 2.67, 9.29], [1.74, 4.93, 9.98], [1.92, 0.92, 10.81], [3.5, 3.07, 12.04], [5.2, 5.49, 12.15], [1.73, 1.12, 13.45], [1.56, 5.17, 14.3], [5.22, 2.85, 14.84], [3.47, 0.51, 15.59], [3.38, 4.69, 16.64], [1.7, 2.38, 17.34], [5.11, 0.08, 18.21], [5.08, 4.22, 19.03], [3.4, 1.95, 19.75], [3.38, 6.08, 20.58], [1.59, 3.76, 21.46], [5.18, 1.51, 22.18], [10.48, 1.3, 2.08], [6.83, 3.55, 2.71], [8.64, 5.88, 3.64], [8.7, 1.77, 4.47], [10.36, 4.05, 5.19], [6.95, 6.34, 6.03], [6.97, 2.21, 6.87], [8.67, 4.49, 7.64], [8.68, 0.37, 8.42], [10.47, 2.69, 9.28], [6.93, 4.94, 9.99], [7.05, 0.84, 10.88], [8.64, 3.17, 12.1], [10.48, 5.58, 12.4], [7.53, -1.3, 14.3], [6.67, 5.08, 14.27], [10.4, 2.96, 14.8], [8.54, 0.56, 15.78], [8.52, 4.67, 16.64], [6.87, 2.42, 17.38], [10.27, 0.11, 18.16], [10.24, 4.23, 19.08], [8.57, 1.95, 19.77], [8.56, 6.08, 20.58], [6.76, 3.76, 21.47], [10.35, 1.5, 22.17], [15.65, 1.3, 2.08], [12.0, 3.56, 2.71], [13.81, 5.89, 3.63], [13.86, 1.76, 4.46], [15.53, 4.05, 5.18], [12.12, 6.35, 6.04], [12.14, 2.21, 6.85], [13.81, 4.49, 7.56], [13.85, 0.35, 8.39], [15.64, 2.67, 9.25], [12.06, 4.92, 9.98], [12.2, 0.89, 10.78], [13.86, 2.98, 11.91], [15.51, 5.43, 12.12], [12.05, 1.06, 13.36], [6.12, 1.05, 13.43], [15.58, 2.88, 14.89], [13.75, 0.56, 15.81], [13.67, 4.66, 16.64], [12.06, 2.43, 17.33], [15.45, 0.09, 18.21], [15.42, 4.23, 19.02], [13.74, 1.94, 19.77], [13.72, 6.08, 20.6], [11.93, 3.75, 21.48], [15.52, 1.5, 22.17], [2.77, 1.29, 2.19], [4.25, 3.58, 2.76], [6.07, 5.88, 3.64], [0.95, 1.75, 4.49], [2.59, 4.04, 5.16], [4.36, 6.34, 6.01], [4.4, 2.2, 6.87], [6.07, 4.49, 7.58], [0.95, 0.35, 8.41], [2.74, 2.69, 9.25], [4.3, 4.93, 9.89], [4.48, 0.9, 10.87], [0.94, 3.07, 11.8], [2.64, 5.46, 12.14], [4.11, 5.16, 14.36], [2.66, 2.9, 14.94], [0.81, 0.51, 15.84], [5.93, 4.69, 16.69], [4.28, 2.38, 17.32], [2.55, 0.1, 18.15], [2.49, 4.23, 19.03], [0.83, 1.94, 19.75], [5.97, 6.09, 20.59], [4.16, 3.75, 21.44], [2.62, 1.5, 22.09], [7.93, 1.3, 2.19], [9.42, 3.59, 2.76], [11.23, 5.88, 3.65], [6.12, 1.76, 4.5], [7.77, 4.04, 5.19], [9.53, 6.34, 6.05], [9.56, 2.21, 6.86], [11.23, 4.5, 7.57], [6.11, 0.36, 8.45], [7.89, 2.67, 9.3], [9.5, 4.93, 10.05], [9.61, 0.91, 10.73], [6.1, 3.12, 11.75], [7.82, 5.56, 12.14], [9.32, 1.06, 13.45], [9.15, 5.08, 14.34], [7.78, 2.84, 14.95], [6.02, 0.61, 15.96], [11.03, 4.68, 16.79], [9.48, 2.42, 17.36], [7.69, 0.1, 18.22], [7.65, 4.24, 19.06], [5.99, 1.93, 19.76], [11.15, 6.1, 20.6], [9.32, 3.74, 21.47], [7.78, 1.49, 22.1], [13.1, 1.3, 2.19], [14.59, 3.59, 2.76], [16.4, 5.88, 3.63], [11.28, 1.76, 4.49], [12.92, 4.04, 5.16], [14.7, 6.35, 6.02], [14.73, 2.21, 6.85], [16.4, 4.51, 7.56], [11.26, 0.35, 8.39], [13.07, 2.68, 9.23], [14.62, 4.91, 9.85], [14.79, 0.86, 10.68], [11.22, 3.12, 11.87], [13.01, 5.3, 12.13], [14.65, 1.05, 13.48], [11.85, 5.22, 14.4], [13.02, 2.82, 14.86], [11.15, 0.59, 15.79], [16.28, 4.67, 16.67], [14.64, 2.38, 17.36], [12.86, 0.1, 18.2], [12.82, 4.22, 19.08], [11.17, 1.93, 19.74], [16.31, 6.09, 20.57], [14.5, 3.74, 21.44], [12.95, 1.49, 22.09]]}, "notes_on_the_results": {"doubts": ["For the Al vacancy, in the perfect crystal: the final single point at its lowest form is magnetic, which lowers it by 0.44 eV in r²SCAN, 0.11 eV in PBEsol and 0.19 eV in RPBE, and it wasn't relaxed in that state.", "For the Al vacancy, in the perfect crystal: the final single point at its highest point in any direction is magnetic, which lowers it by 0.10 eV in r²SCAN, and it wasn't relaxed in that state."]}, "run_times": ["search for forms and paths on the learned potential PET-MAD (179 atoms): 10,664 s on 16 vCPUs (AMD EPYC).", "r²SCAN relaxations of forms, paths and saddles in the DFT code, 48 runs (127 to 179 atoms): 115 to 6,692 s each on 8 vCPUs (AMD EPYC, AMD EPYC 9755, Intel Xeon).", "search for forms and paths on the learned potential PET-MAD, 10 runs (127 to 179 atoms): 6 to 3,235 s each on 8 vCPUs (AMD EPYC, Intel Xeon).", "r²SCAN single point, with a search for lower electronic states, in the DFT code, 22 runs (179 to 180 atoms): 736 to 4,949 s each on 16 vCPUs (AMD EPYC, Intel Xeon).", "r²SCAN single point, with a search for lower electronic states, in the DFT code, in which at least one calculation stopped for want of memory, 3 runs (179 atoms): 1,083 to 4,134 s each on 16 vCPUs (AMD EPYC, Intel Xeon).", "r²SCAN single point, with a search for lower electronic states, in the DFT code (179 atoms): 62 s on one H100.", "r²SCAN single point, with a search for lower electronic states, in the DFT code, 2 runs (179 atoms): 1,074 to 1,174 s each on 32 vCPUs (AMD EPYC, Intel Xeon).", "PBEsol stresses of the perfect crystal, for its lattice, in the DFT code (2 atoms): 5 s on 16 vCPUs (AMD EPYC).", "PBEsol single point, with a search for lower electronic states, in the DFT code, 5 runs (179 to 180 atoms): 360 to 1,215 s each on 16 vCPUs (AMD EPYC, AMD EPYC 9755, Intel Xeon).", "RPBE stresses of the perfect crystal, for its lattice, in the DFT code (2 atoms): 5 s on 16 vCPUs (AMD EPYC).", "RPBE single point, with a search for lower electronic states, in the DFT code, 5 runs (179 to 180 atoms): 368 to 1,255 s each on 16 vCPUs (AMD EPYC, Intel Xeon, Intel Xeon 6975P-C).", "r²SCAN single point, with a search for lower electronic states, in the DFT code, 11 runs (127 to 128 atoms): 28 to 53 s each on one H200.", "PBEsol single point, with a search for lower electronic states, in the DFT code, 4 runs (127 to 128 atoms): 17 to 20 s each on one H200.", "RPBE single point, with a search for lower electronic states, in the DFT code, 4 runs (127 to 128 atoms): 17 to 26 s each on one H200."]}